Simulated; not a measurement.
{"film": "amorphous In–Ga oxide (In:Ga = 2:1)", "defect": "one added F", "series": "Added F atoms in amorphous In–Ga oxide (In:Ga = 2:1), from site to site", "method": "Plane-wave PAW DFT in our DFT code, at the one k-point (¼, ¼, ¼) and at the film's own fixed lattice. r²SCAN found the structures, with the middle of a smooth cutoff at 330 eV in the searches and then at 540 eV. HSE06, DD-PBE0 and HISS are single points at those structures, at 510 eV. DD-PBE0 has 1/ε∞ = 0.259 of exact exchange, by the film's calculated ε∞, and HISS is a double range-separated hybrid. An even number of electrons was relaxed without spin, and then tested for a lower magnetic state in r²SCAN, but not in the hybrids. \"HSE06, relaxed\" is no single point, but has each structure converged again in HSE06. At each charge DFT relaxed starting structures about the site. Where a first round of those gave a form of the wanted sort, with an even number of electrons, a learned potential proposed more. The lowest form of that sort was taken, which needn't be the lowest in the cell. Where hops were searched, it then settled, step by step, into any lower minimum that it reaches with its charge kept, either over less than 0.2 eV or, if that minimum is no hop away, by a way no higher than its lowest hop. The film wasn't annealed about it. Only the ion F⁻ was searched, between the film's atoms or in the place of an O that it pushes out. The first starts lay within about 3.5 Å of the chosen O, and were followed wherever they relaxed to. A hop moves the defect by over 1.5 Å, or changes which anions are bonded to each other. It keeps its charge all the way, and in r²SCAN has a barrier back of at least 0.15 eV. Ways on which the charge leaves for a band weren't aimed at, and don't count. A move of under 2.5 Å counts only if the ion both loses a metal and gains one. Changing places with an O was hardly searched. A hop may only cross the void that it's in, and leaving that can take several times as much, so the lowest doesn't show how mobile it is. A hop's barrier is r²SCAN's highest saddle over the start, with no zero-point energy or correction for images. Where it has several, those within 0.1 eV of that one were tested too, and some lower ones, as where its prefactor is large. Its rate adds the waiting time over any of them that lengthens the wait by a quarter or more in some method. An untested one may still be the slowest. A rate is along that one way, and counts no time in any minimum but the start. A hop's end may fall further. A single hop may be undone, so these aren't the activation energies of diffusion. Climbing-image nudged elastic bands (NEBs) ran towards the likeliest neighbouring minima. A saddle was sought at each hump, and any that converged was relaxed down both sides, until saddles, or NEBs with no hump, joined the two ends, or a few rounds had run. The lowest hops found are given, with each sort of end in turn. Rates are from harmonic transition-state theory with quantum modes and no thermal expansion, times Skodje and Truhlar's tunnelling factor for a parabolic barrier. A prefactor is one saddle's rate divided by exp(−barrier/kT), so it includes the zero-point energy, which the barrier leaves out. Every method's rate has r²SCAN's prefactor, in which any other mode within 15 cm⁻¹ of zero counts as 15. The modes are the whole cell's, at the lower cutoff. Structures and charges are r²SCAN's. A way that was still unjoined after a few rounds of NEBs was dropped, unless those put it under every joined hop, in which case more were run. In, Ga and Zn count as bonded to O, F or N within 2.65, 2.35 and 2.5 Å, and to Cl within 0.35 more. Two anions are bonded within 2.1 Å, or 2.3 with Cl. A metal's count of O leaves out an added O₂. Its bond to O is broken or made if it passes that length by 0.15 Å on both sides.", "film's_making": "The film is modelled by 8 cubic, periodic and stoichiometric cells of 180 atoms, with no surface and no hydrogen of their own. A learned potential cooled each from a melt, at 10 K/ps from 1,900 to 700 K, at no pressure. r²SCAN relaxed the cells to zero pressure, though a cube keeps a shear stress of about 1 GPa, and aged them: it put a vacancy (neutral, and +2) or a proton at each O, or a hydride beside each metal atom, relaxed, undid that and relaxed again, and kept any form that was over 0.04 eV lower with no O–O or metal–metal bond. A wider search can still find lower ones. A sputtered or ALD film isn't made so, and its structure may differ.", "known_errors": "At 14 sites of seven such defects in two compositions, r²SCAN's search was repeated with about twice the starts and paths. Two, of F and Cl in an O's place, found lower starts and hadn't ended. Of the others' 14 lowest barriers, eight stayed within 0.05 eV, and six fell, by 3 to 23%, so a lower hop is often missed. Converged again in cells four times as large, in r²SCAN at the lower cutoff, 13 barriers moved by 0.06 eV (root mean square; 4% of their mean), and one of them by about 20%. Another, which moves 26 atoms, didn't converge there. At the same structures, 94 r²SCAN barriers, none of them O₂'s, differed in VASP by 0.05 eV (root mean square; 4% of their mean), and the oxide ion's by 9%. Against the RPA at the same structures, 131 barriers of F, Cl, N₂ and the oxide ion differed by 8% in r²SCAN, 4% in HSE06, 5% in DD-PBE0 and 14% in HISS (root mean squares, over their mean of 1.3 eV). These defects' prefactors weren't tested, and nor was the harmonic approximation.", "lab_check": "We know of no measured barrier or rate that is surely this defect's, so these values are unchecked.", "cell": {"atoms": "In48 Ga24 O108", "side_Å": 13.25, "film's_density_g/cm³": 6.44}, "site": "cell 1, site 125, an O that was chosen at random, apart from its cell's others", "charges": [{"charge": "−1", "start": {"it_is": "a fluoride ion", "its_anions": [{"atom": "F", "its_metals_(and_how_many_O_each_has)": "Ga at 2.19 Å (4 O), In at 2.25 Å (6 O), In at 2.32 Å (6 O)", "Bader_charge_e": -0.81}]}, "search": "21 relaxations at neighbouring places, 35 NEBs and 41 saddles, some of which may be the same", "hops": [{"hop": "F moves to another place", "its_move_Å": 3.37, "its_metals": {"kept": "none", "lost": "In2Ga", "gained": "In2Ga"}, "saddles_on_the_way": 2, "film's_change": {"furthest_move": "F by 3.37 Å", "move_over_0.5_Å": "1 F and 3 O", "bonds_broken": "2 In–O and 1 Ga–O", "bonds_made": "3 In–O and 1 Ga–O"}, "saddle": {"its_unstable_mode_moves_most": "O", "its_anions": [{"atom": "F", "its_metals_(and_how_many_O_each_has)": "In at 2.14 Å (5 O), In at 2.16 Å (5 O), In at 2.28 Å (5 O), In at 2.41 Å (5 O)", "Bader_charge_e": -0.79}], "moving_O's_metals": "In at 2.05 Å (5 O), In at 2.07 Å (5 O), In at 2.44 Å (5 O), In at 2.49 Å (6 O)", "atoms_within_3.5_Å_of_the_moving_O_xyz": "O 0.00 0.00 0.00; In 0.21 0.69 -1.92; In -0.59 0.43 1.93; F 1.01 -1.19 1.78; In 2.33 -0.68 0.14; In -2.25 -1.03 -0.23; O -1.35 -0.77 -2.11; O 2.24 1.01 -1.27; O -2.60 0.53 1.27; O 1.29 -2.64 -0.26; O -1.66 -1.77 1.73; O 0.18 2.51 1.67; In -0.24 -3.12 1.06; In 0.12 -2.58 -2.08; O 1.25 -0.99 -2.92", "imaginary_wavenumber_cm⁻¹": 84}, "end": {"it_is": "a fluoride ion", "its_anions": [{"atom": "F", "its_metals_(and_how_many_O_each_has)": "Ga at 2.07 Å (3 O), In at 2.22 Å (5 O), In at 2.29 Å (5 O)", "Bader_charge_e": -0.8}]}, "end_over_the_start_eV": {"r²SCAN": 0.21, "HSE06": 0.22, "DD-PBE0": 0.22, "HISS": 0.22, "HSE06, relaxed": 0.2}, "barrier_eV": {"r²SCAN": 1.43, "HSE06": 1.53, "DD-PBE0": 1.53, "HISS": 1.62, "HSE06, relaxed": 1.53}, "barrier's_range_across_methods": {"eV": 0.19, "percent_of_their_mean": 13}, "zero-point_change_eV": 0.0, "rates": {"100 °C": {"prefactor_THz": 2.9, "log10_of_the_rate_per_second": {"r²SCAN": -6.9, "HSE06": -8.2, "DD-PBE0": -8.2, "HISS": -9.5, "HSE06, relaxed": -8.3}, "range_in_decades": 2.6}, "250 °C": {"prefactor_THz": 2.9, "log10_of_the_rate_per_second": {"r²SCAN": -1.3, "HSE06": -2.3, "DD-PBE0": -2.3, "HISS": -3.2, "HSE06, relaxed": -2.3}, "range_in_decades": 1.9}, "400 °C": {"prefactor_THz": 3.0, "log10_of_the_rate_per_second": {"r²SCAN": 1.8, "HSE06": 1.0, "DD-PBE0": 1.0, "HISS": 0.3, "HSE06, relaxed": 1.0}, "range_in_decades": 1.4}}}, {"hop": "F moves to another place", "its_move_Å": 4.01, "its_metals": {"kept": "none", "lost": "In2Ga", "gained": "InGa2"}, "saddles_on_the_way": 1, "film's_change": {"furthest_move": "F by 4.01 Å", "move_over_0.5_Å": "1 F and 1 O", "bonds_broken": "1 In–O and 1 Ga–O", "bonds_made": "1 Ga–O"}, "saddle": {"its_unstable_mode_moves_most": "F", "its_anions": [{"atom": "F", "its_metals_(and_how_many_O_each_has)": "Ga at 1.98 Å (4 O), In at 2.23 Å (6 O), In at 2.23 Å (5 O)", "Bader_charge_e": -0.8}], "atoms_within_3.5_Å_of_the_moving_F_xyz": "F 0.00 0.00 0.00; Ga 0.72 1.54 -1.02; In -0.11 -2.22 0.23; In -0.96 0.88 1.81; O 0.31 2.24 0.68; O 0.74 -0.81 2.15; O -2.08 -1.32 -0.05; O -0.37 0.86 -2.35; O 1.20 -1.68 -1.48; O 2.54 1.07 -1.16; Ga 2.80 -0.84 -1.20; Ga 2.53 -0.58 2.11; In -2.68 -0.85 -1.98; In 0.41 -0.83 -3.35", "imaginary_wavenumber_cm⁻¹": 53}, "end": {"it_is": "a fluoride ion", "its_anions": [{"atom": "F", "its_metals_(and_how_many_O_each_has)": "Ga at 1.99 Å (4 O), Ga at 2.04 Å (4 O), In at 2.35 Å (6 O)", "Bader_charge_e": -0.82}]}, "end_over_the_start_eV": {"r²SCAN": 1.11, "HSE06": 1.16, "DD-PBE0": 1.17, "HISS": 1.34, "HSE06, relaxed": 1.16}, "barrier_eV": {"r²SCAN": 1.45, "HSE06": 1.41, "DD-PBE0": 1.41, "HISS": 1.42, "HSE06, relaxed": 1.43}, "barrier's_range_across_methods": {"eV": 0.04, "percent_of_their_mean": 3}, "zero-point_change_eV": 0.02, "rates": {"100 °C": {"prefactor_THz": 0.64, "log10_of_the_rate_per_second": {"r²SCAN": -7.7, "HSE06": -7.3, "DD-PBE0": -7.3, "HISS": -7.4, "HSE06, relaxed": -7.5}, "range_in_decades": 0.5}, "250 °C": {"prefactor_THz": 0.7, "log10_of_the_rate_per_second": {"r²SCAN": -2.1, "HSE06": -1.8, "DD-PBE0": -1.8, "HISS": -1.9, "HSE06, relaxed": -1.9}, "range_in_decades": 0.3}, "400 °C": {"prefactor_THz": 0.72, "log10_of_the_rate_per_second": {"r²SCAN": 1.0, "HSE06": 1.3, "DD-PBE0": 1.3, "HISS": 1.2, "HSE06, relaxed": 1.2}, "range_in_decades": 0.3}}}], "barriers_of_the_other_hops_that_were_found,_in_r²SCAN_at_the_lower_cutoff_eV": [1.56, 2.5]}], "note_on_the_runs": "A run of rough relaxations has up to four, with the time of all and the steps of the longest.", "run_times": ["rough r²SCAN relaxations of a search, in our DFT code, 6 runs (181 atoms): 124 to 1,024 s each on 4 vCPUs (AMD EPYC, AMD EPYC 9755).", "rough r²SCAN bands, with their saddles and descents, in our DFT code, 35 runs (181 atoms): 493 to 6,118 s each on 4 vCPUs (AMD EPYC, AMD EPYC 9755, Intel Xeon).", "r²SCAN saddle search and single point, in our DFT code, 2 runs (181 atoms): 340 to 348 s each on 8 vCPUs (AMD EPYC 9755, Intel Xeon).", "single points in HSE06, DD-PBE0, HISS, with the search for lower states, in our DFT code, 4 runs (181 atoms): 40 to 42 s each on one H100.", "HSE06 saddle search and single point, in our DFT code, 2 runs (181 atoms): 33 to 38 s each on one H100.", "r²SCAN relaxation and single point, in our DFT code, 2 runs (181 atoms): 241 to 332 s each on 8 vCPUs (AMD EPYC, Intel Xeon).", "HSE06 relaxation and single point, in our DFT code (181 atoms): 812 s on 16 vCPUs (AMD EPYC 9755).", "the whole cell's rough r²SCAN force constants, by finite differences, in our DFT code, 3 runs (181 atoms): 229 to 239 s each on one H100.", "HSE06 relaxation and single point, in our DFT code (181 atoms): 23 s on one H100."]}